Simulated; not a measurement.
{"series": "The cleavage of diamond-cubic Si, with As on Si sites, 1 in 4 cells", "what_changes": "the plane", "about": "These values are gathered from the members' own records, and the series may have further members that aren't given here. A pair of members is compared in the methods that have both. The methods disagree on it if two put it in opposite orders, each by more than any stated margin, and it's otherwise too close to tell if one is within that margin. Signs are counted likewise. A percentage is null where the mean size is within the margin. Agreement between methods doesn't show that they're right.", "quantities": [{"quantity": "the change in the relaxed work of separation, in eV for each guest", "methods_and_checks": ["The work of separation is the energy to part the crystal at a cut, per unit area, and so is the sum of the two new faces' energies. The rigid one moves the two sides apart with no atom relaxed, and the traction is its slope with the opening. The relaxed work's change for each guest is the guest's energy on the new face less that in the crystal, which is the segregation energy in Rice and Wang's theory of embrittlement. A negative one weakens the crystal. The number of guests is fixed, as in a fast fracture, and every cell is neutral. r²SCAN relaxed a member in VASP 6.6.1 (a patched build), and any other functional is a single point on its structures, strained to its own lattice but for HSE06 and r²SCAN+rVV10. Values of this sort haven't been checked against measurements."], "members": [{"member": "(1 1 1)", "note": "The clean slab's relaxation reaches its held middle, whose bonds changed by up to 4.2% and whose forces reach 0.6 eV/Å. So a thicker slab may give a lower work. "}, {"member": "(1 0 0)", "note": "From either of two starts, a single point for PBEsol's value kept under half the moments of the state that it repeats, so it may be another magnetic state's.", "r2SCAN": -1.68, "PBEsol": -1.23, "r2SCAN+rVV10": -1.63, "HSE06": -1.71}]}, {"quantity": "the change in the peak of the rigid traction, in per cent", "methods_and_checks": ["The work of separation is the energy to part the crystal at a cut, per unit area, and so is the sum of the two new faces' energies. The rigid one moves the two sides apart with no atom relaxed, and the traction is its slope with the opening. The relaxed work's change for each guest is the guest's energy on the new face less that in the crystal, which is the segregation energy in Rice and Wang's theory of embrittlement. A negative one weakens the crystal. The number of guests is fixed, as in a fast fracture, and every cell is neutral. r²SCAN relaxed a member in VASP 6.6.1 (a patched build), and any other functional is a single point on its structures, strained to its own lattice but for HSE06 and r²SCAN+rVV10. Values of this sort haven't been checked against measurements."], "members": [{"member": "(1 1 1)", "note": "The clean slab's relaxation reaches its held middle, whose bonds changed by up to 4.2% and whose forces reach 0.6 eV/Å. So a thicker slab may give a lower work. ", "r2SCAN": -14.0, "PBEsol": -11.5, "r2SCAN+rVV10": -13.2}, {"member": "(1 0 0)", "note": "From either of two starts, a single point for PBEsol's value kept under half the moments of the state that it repeats, so it may be another magnetic state's.", "r2SCAN": -6.8, "PBEsol": -5.0, "r2SCAN+rVV10": -6.4}], "agreement": {"margin": 1.0, "all methods": {"on_each_member's_sign": {"agree": 2, "disagree": 0}, "on_each_pair's_order": {"agree": 1, "disagree": 0}}, "PBEsol against r2SCAN": {"on_each_member's_sign": {"agree": 2, "disagree": 0}, "on_each_pair's_order": {"agree": 1, "disagree": 0}, "mean_difference": 2.15, "mean_absolute_difference_as_percent_of_the_mean_size": 20.7, "mean_absolute_difference_in_changes_between_members_as_percent_of_their_mean_size": 9.7}, "r2SCAN+rVV10 against r2SCAN": {"on_each_member's_sign": {"agree": 2, "disagree": 0}, "on_each_pair's_order": {"agree": 1, "disagree": 0}, "mean_difference": 0.6, "mean_absolute_difference_as_percent_of_the_mean_size": 5.8, "mean_absolute_difference_in_changes_between_members_as_percent_of_their_mean_size": 5.6}}}]}